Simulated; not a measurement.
{"formula": "SrNiSi", "space_group": "Pnma", "property": "plasma frequency and Fermi velocity", "method": {"name": "r²SCAN", "program": "The DFT code and BoltzTraP2 26.3.1", "known_error": "In our tests on 28 metals, its plasma frequencies missed the measured ones by 13% in the median and were mostly too high, most of all in the magnets Fe and FeSn, at 1.7 and 2.6 times the measured."}, "notes": ["BoltzTraP2 interpolated the bands from 360 irreducible k-points. The sums over the Fermi surface are at 300 K, without spin–orbit coupling. The plasma frequency is Drude's, unscreened. All electrons are taken to have one mean free path λ, which isn't calculated. Correlations that make electrons heavier are left out."], "values": {"plasma_frequency_eV": 2.37, "rms_fermi_velocity_1e5_m_per_s": 2.97, "resistivity_times_mean_free_path_1e-16_ohm_m2": 27.6, "lowest_plasma_frequency_eV": 1.62, "highest_plasma_frequency_eV": 2.9, "resistivity_times_mean_free_path_along_best_axis_1e-16_ohm_m2": 20.7, "resistivity_times_mean_free_path_along_worst_axis_1e-16_ohm_m2": 50.0}, "structure": {"cell": {"a": 5.713, "b": 4.074, "c": 11.338}, "sites": [["Sr", "4c", 0.1172, 0.25, 0.146], ["Ni", "4c", 0.0991, 0.25, 0.4545], ["Si", "4c", 0.3732, 0.25, 0.8792]], "relaxed_in": "r²SCAN", "starting_structure": "a guess, made by putting other elements into another crystal's structure, and relaxing or resizing it with learned potentials"}, "ground_state": {"method": "r²SCAN", "program": "dft", "energy_above_hull_meV_per_atom": 13, "magnetic_order": "none"}, "notes_on_the_results": {"notes": ["The plasma frequency is 2.90 eV along b, 2.42 along c and 1.62 along a, with a root mean square of 2.37. On their own k-mesh, these sums have 0.54 states per eV and atom at the Fermi level.", "The resistivity times λ is 20.7 × 10⁻¹⁶ Ω m² along b, 24.7 along c and 50.0 along a, with a harmonic mean of 27.6.", "The remaining notes are on the crystal's structure and ground state.", "The crystal lies 13 meV per atom above another structure of this formula, one built by analogy with a form of SrPdSi, in space group P2_13."]}, "run_times": {"this_property": ["r²SCAN single point with band energies, 5 runs (12 atoms, 180 k-points): from 14 s (bands at 150 k-points) to 43 s (bands at 320 k-points) on 16 vCPUs (Intel Xeon), summing to 2.1 min.", "BoltzTraP2, band interpolation and Boltzmann transport, 3 runs (12 atoms, 6 bands): from 4 s (64 irreducible k-points) to 4 s (360 irreducible k-points) on 4 vCPUs (AMD EPYC), summing to 12 s.", "Together these used 35 vCPU-minutes."]}}